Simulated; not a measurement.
{"material": "amorphous Ge₂₂S₇₈", "family": "chalcogenide glasses", "design": {"Ge": 22, "As": 0, "Sb": 0, "Si": 0, "Ga": 0, "chalcogens": {"S": 100}}, "nominal_atomic_percent": {"Ge": 22, "S": 78.0}, "method": "One small cell of this glass, which a learned potential quenched from the melt. r²SCAN-D3 in the DFT code relaxed the atoms without spin, in a cell whose volume the potential had set, and HSE06 was run on the result. A gap lies between a cell's highest filled and lowest empty levels at Γ. The gap without tail states leaves about four orbitals per hundred atoms out of each band. The formation energy is from the elements' crystals, with no correction. The quench is many orders of magnitude faster than any real melt's, and the glass has no hydrogen or pores, so a deposited film may be denser or lighter. This composition may crystallise or unmix when it is really melted. In tests r²SCAN-D3 lowered the potential's resting cells by 20 to 75 meV/atom, so the potential's structures are approximate.", "check_against_measurements": "None of these values has been checked against measurements.", "atoms_in_the_cell": {"Ge": 18, "S": 63}, "shows_crystalline_order": false, "formation_energy_ev_per_atom": -0.181, "r2scan_gap_ev": 2.319, "r2scan_gap_without_tail_states_ev": 2.671, "hse06_gap_ev": 3.03, "hse06_gap_without_tail_states_ev": 3.436, "relaxation": {"converged": true, "steps": 35, "energy_change_ev": -2.129, "largest_force_left_ev_per_angstrom": 0.057}, "structure_from_the_learned_potential": {"cubic_cell_side_angstrom": 13.452, "positions_angstrom": {"Ge": [[7.127, 4.229, 8.246], [5.246, 10.347, 8.48], [7.874, 11.572, 6.623], [10.029, 4.71, 7.699], [3.104, 8.334, 0.767], [3.239, 8.952, 11.288], [11.372, 10.369, 10.714], [7.641, 1.705, 10.643], [13.335, 4.48, 7.169], [10.133, 13.01, 11.254], [1.153, 6.186, 9.986], [8.333, 1.497, 0.295], [1.038, 12.1, 3.261], [9.614, 13.121, 4.017], [3.035, 9.952, 3.89], [5.11, 5.282, 4.029], [0.174, 4.124, 12.363], [2.677, 5.355, 2.385]], "S": [[8.074, 6.377, 3.319], [8.437, 3.672, 6.516], [8.457, 2.355, 2.367], [6.64, 10.542, 5.046], [1.948, 5.366, 11.898], [9.247, 9.89, 7.188], [8.731, 5.222, 9.461], [1.481, 7.018, 1.545], [12.258, 12.411, 10.892], [11.98, 9.401, 8.789], [9.224, 10.983, 10.911], [2.443, 1.853, 11.437], [11.378, 11.733, 3.99], [0.886, 9.86, 3.286], [11.105, 10.74, 7.493], [1.989, 8.234, 9.571], [4.666, 10.545, 10.623], [12.714, 6.532, 6.499], [5.484, 7.075, 8.981], [6.161, 2.431, 9.155], [2.758, 13.432, 12.168], [9.54, 1.034, 9.683], [8.185, 3.146, 12.253], [6.406, 0.365, 0.062], [12.348, 6.449, 10.148], [6.529, 12.169, 8.295], [5.326, 5.498, 7.694], [8.155, 12.117, 2.63], [4.454, 9.031, 2.412], [3.008, 5.774, 4.568], [5.714, 3.247, 4.814], [3.389, 10.508, 7.193], [6.517, 13.383, 11.495], [0.371, 2.065, 11.465], [0.367, 3.353, 5.269], [3.157, 12.203, 3.983], [11.518, 8.466, 1.96], [0.661, 12.91, 1.184], [11.756, 5.125, 11.598], [10.105, 0.186, 13.411], [10.661, 6.549, 6.562], [12.896, 13.007, 4.583], [13.32, 3.914, 1.139], [3.967, 2.218, 4.502], [4.841, 5.268, 1.798], [1.228, 1.672, 6.095], [1.746, 3.381, 1.779], [6.502, 8.552, 7.956], [3.457, 8.93, 5.879], [1.742, 4.717, 8.387], [11.727, 3.364, 8.238], [8.313, 8.156, 2.325], [10.244, 1.639, 3.103], [8.882, 0.045, 6.096], [11.999, 8.91, 12.297], [6.469, 12.15, 3.76], [2.546, 0.174, 0.739], [9.967, 8.978, 3.194], [11.632, 9.998, 0.568], [3.18, 2.133, 6.427], [6.626, 6.774, 4.731], [4.364, 7.475, 12.563], [2.062, 9.858, 12.98]]}}, "structure_relaxed_by_dft": {"cubic_cell_side_angstrom": 13.452, "positions_angstrom": {"Ge": [[7.45, 4.48, 8.398], [4.971, 10.241, 8.564], [7.596, 11.405, 6.402], [10.251, 4.505, 7.568], [3.183, 8.406, 0.777], [3.118, 9.063, 11.363], [10.569, 10.46, 10.787], [7.62, 2.39, 11.189], [0.105, 4.585, 7.166], [9.754, 13.224, 11.392], [1.285, 5.972, 10.25], [8.838, 1.9, 0.7], [1.005, 12.1, 3.617], [9.859, 12.938, 4.167], [3.095, 10.011, 3.865], [5.721, 5.003, 3.56], [0.197, 4.091, 12.707], [3.104, 5.316, 2.323]], "S": [[8.606, 5.843, 2.288], [8.536, 3.298, 6.838], [9.432, 2.59, 2.778], [6.313, 10.84, 4.622], [2.155, 4.932, 12.006], [8.899, 9.57, 6.354], [9.225, 5.448, 9.332], [1.751, 6.914, 1.614], [11.585, 12.408, 10.402], [10.61, 8.972, 9.114], [8.64, 11.29, 11.547], [1.389, 1.294, 11.274], [11.469, 11.395, 4.411], [0.968, 9.913, 3.136], [10.633, 10.02, 7.348], [2.094, 7.994, 9.701], [3.955, 10.927, 10.443], [12.636, 6.602, 6.871], [4.942, 6.761, 8.469], [6.16, 3.48, 9.905], [1.326, 13.038, 12.404], [9.044, 1.266, 9.901], [8.667, 3.623, 12.708], [6.684, 1.254, 0.794], [12.485, 6.039, 10.408], [6.478, 11.887, 8.281], [6.084, 5.73, 7.124], [8.536, 12.12, 2.556], [4.529, 9.279, 2.309], [3.779, 5.624, 4.436], [6.232, 2.897, 4.252], [3.165, 10.086, 7.241], [6.54, 0.712, 12.267], [13.063, 2.328, 11.44], [0.752, 3.809, 5.17], [3.129, 12.205, 4.279], [10.633, 9.031, 1.85], [0.514, 0.182, 2.074], [12.186, 5.746, 12.428], [10.366, 0.461, 13.44], [10.863, 5.984, 5.997], [12.99, 12.512, 5.277], [0.15, 3.789, 1.479], [4.471, 1.928, 4.074], [5.131, 5.083, 1.404], [1.615, 1.985, 5.69], [2.082, 3.337, 1.971], [6.133, 8.372, 9.014], [3.585, 8.787, 5.706], [1.91, 4.785, 8.431], [11.995, 3.232, 8.027], [8.095, 7.2, 0.813], [10.922, 1.363, 3.463], [8.707, 13.309, 6.056], [11.779, 9.204, 12.201], [6.671, 12.415, 3.355], [2.134, 0.003, 0.792], [8.575, 9.021, 1.618], [11.533, 10.265, 0.501], [3.59, 2.156, 6.01], [7.518, 6.278, 3.977], [4.512, 7.771, 12.545], [1.847, 9.752, 13.06]]}}, "run_times": ["a learned potential's quench at 0.5 K/ps in LAMMPS, 4 melts to a run, 4 runs (400 atoms): 5,302 to 5,501 s each on 4 vCPUs (AMD EPYC).", "a learned potential's quench of 6 small cells in LAMMPS (81 atoms): 240 s on 4 vCPUs (AMD EPYC).", "r²SCAN-D3 relaxation, 6 runs (79 to 81 atoms): 55 to 340 s each on 16 vCPUs (AMD EPYC, Intel Xeon).", "r²SCAN-D3 single point, 6 runs (79 to 81 atoms): 6 to 8 s each on 16 vCPUs (AMD EPYC).", "HSE06 single point, 6 runs (79 to 81 atoms): 17 to 58 s each on 16 vCPUs (AMD EPYC, Intel Xeon)."]}